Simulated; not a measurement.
{"series": "Clusters of 2 atoms on graphene", "what_changes": "the metal", "about": "These values are gathered from the members' own records, and the series may have further members that aren't given here. A pair of members is compared in the methods that have both. The methods disagree on it if two put it in opposite orders, each by more than any stated margin, and it's otherwise too close to tell if one is within that margin. Signs are counted likewise. A percentage is null where the mean size is within the margin. Agreement between methods doesn't show that they're right.", "quantities": [{"quantity": "heaped less flat, for the whole cluster (positive if flat is lower), in eV", "methods_and_checks": ["Slab DFT in our DFT code, on the lowest flat and heaped clusters that a search with learned potentials and DFT found. Each semilocal method relaxed those, and any hybrid's or VASP's values are single points. A positive binding is a gain. One that breaks or much stretches a bond of the slab counts as reacted, and is used only where no other was found, or where most clusters react. A cluster is heaped if an atom sits on top of others, or stands over 1.2 Å above one and clearly further from the slab, so an upright one counts. Any other is called flat, and can be tilted, puckered or even three-dimensional. Either may be a saddle. This method missed our own marks against measurements. In r²SCAN+rVV10, dimers' binding on metals had a median error of 47% (0.09 eV; always guessing the measured median gives 34%), too strong in 6 of 14, with the right sign in 10 of 11 changes over 0.1 eV. Lone atoms' binding, nearly all on metals, had a median error of 26% (0.53 eV; always guessing the measured median gives 15%), too strong in 21 of 26, with the right sign in 48 of 62 changes over 0.1 eV. Whether the flat cluster of six is the lower gave the observed wetting in 50 of 59 pairs, and wrongly said 'wets' in 9 and 'does not wet' in 0, while guessing that metals alone are wetted gets 50. No nitride, silica or passivated face was among these. The search can miss a form's lowest cluster, and the slab, its mesh or a sheet's cell can be too small. A search of twice the effort from another seed, on 25 random pairs whose surface mostly stays intact, ended over 0.1 eV lower for 8 of 129 structures and as much higher for 1 (by at most 1.2 eV, or 11% of that one's binding against free atoms). It found 6 forms that the first hadn't, and missed 3. With a denser mesh (and a metal one layer thicker) or a wider sheet, the binding per atom of 12 clusters of four against free atoms moved by at most 0.09 eV (2%). Heaped less flat moved by at most 0.11 eV (10% of its mean size), but for one case whose new search missed the lowest heap, by 2.0 eV."], "members": [{"member": "Ag", "r²SCAN+rVV10": -0.13, "PBEsol": -0.24, "rev-vdW-DF2": -0.09}, {"member": "Co", "r²SCAN+rVV10": -0.55, "PBEsol": -0.57, "rev-vdW-DF2": -0.6}, {"member": "Fe", "r²SCAN+rVV10": -0.04, "PBEsol": -0.07, "rev-vdW-DF2": -0.4}, {"member": "Ir", "note": "In PBEsol its lone adatom is another, from a wider search.", "r²SCAN+rVV10": -0.37, "PBEsol": -0.44, "rev-vdW-DF2": -0.45}, {"member": "Mg", "r²SCAN+rVV10": 0.04}, {"member": "Mn", "note": "Its own record lists doubts.", "r²SCAN+rVV10": 0.34, "PBEsol": -0.7, "rev-vdW-DF2": -0.42}, {"member": "Mo", "note": "In PBEsol and rev-vdW-DF2 its lone adatom is another, from a wider search. Its own record lists doubts.", "r²SCAN+rVV10": -0.04, "PBEsol": 0.12, "rev-vdW-DF2": -0.06}, {"member": "Nb", "note": "Its own record lists doubts.", "r²SCAN+rVV10": 0.43, "PBEsol": 0.59, "rev-vdW-DF2": 0.47}, {"member": "Ni", "note": "Its own record lists doubts.", "r²SCAN+rVV10": -0.31, "PBEsol": -0.02, "rev-vdW-DF2": -0.17}, {"member": "Pt", "note": "Its own record lists doubts.", "r²SCAN+rVV10": -0.29, "PBEsol": -0.02, "rev-vdW-DF2": -0.16}, {"member": "Re", "note": "In PBEsol its lone adatom is another, from a wider search.", "r²SCAN+rVV10": -0.46, "PBEsol": -0.57, "rev-vdW-DF2": -0.52}, {"member": "Rh", "r²SCAN+rVV10": 0.54, "PBEsol": 0.85, "rev-vdW-DF2": 0.7}, {"member": "Ru", "r²SCAN+rVV10": 0.25, "PBEsol": 0.23, "rev-vdW-DF2": 0.13}, {"member": "Ti", "note": "Its own record lists doubts.", "r²SCAN+rVV10": 1.18, "PBEsol": 1.77, "rev-vdW-DF2": 1.32}, {"member": "W", "note": "In PBEsol its lone adatom is another, from a wider search.", "r²SCAN+rVV10": 0.03, "PBEsol": -0.12, "rev-vdW-DF2": -0.16}], "agreement": {"margin": 0.05, "all methods": {"on_each_member's_sign": {"agree": 8, "disagree": 2, "too_close_to_tell": 4}, "on_each_pair's_order": {"agree": 66, "disagree": 19, "too_close_to_tell": 6}}, "PBEsol against r²SCAN+rVV10": {"on_each_member's_sign": {"agree": 8, "disagree": 1, "too_close_to_tell": 5}, "on_each_pair's_order": {"agree": 70, "disagree": 15, "too_close_to_tell": 6}, "mean_difference": 0.0164, "mean_absolute_difference_as_percent_of_the_mean_size": 67.1, "mean_absolute_difference_in_changes_between_members_as_percent_of_their_mean_size": 70.7}, "rev-vdW-DF2 against r²SCAN+rVV10": {"on_each_member's_sign": {"agree": 10, "disagree": 1, "too_close_to_tell": 3}, "on_each_pair's_order": {"agree": 72, "disagree": 11, "too_close_to_tell": 8}, "mean_difference": -0.0707, "mean_absolute_difference_as_percent_of_the_mean_size": 46.2, "mean_absolute_difference_in_changes_between_members_as_percent_of_their_mean_size": 47.7}}}, {"quantity": "binding per atom, against lone adatoms, in eV", "methods_and_checks": ["Slab DFT in our DFT code, on the lowest flat and heaped clusters that a search with learned potentials and DFT found. Each semilocal method relaxed those, and any hybrid's or VASP's values are single points. A positive binding is a gain. One that breaks or much stretches a bond of the slab counts as reacted, and is used only where no other was found, or where most clusters react. A cluster is heaped if an atom sits on top of others, or stands over 1.2 Å above one and clearly further from the slab, so an upright one counts. Any other is called flat, and can be tilted, puckered or even three-dimensional. Either may be a saddle. This method missed our own marks against measurements. In r²SCAN+rVV10, dimers' binding on metals had a median error of 47% (0.09 eV; always guessing the measured median gives 34%), too strong in 6 of 14, with the right sign in 10 of 11 changes over 0.1 eV. Lone atoms' binding, nearly all on metals, had a median error of 26% (0.53 eV; always guessing the measured median gives 15%), too strong in 21 of 26, with the right sign in 48 of 62 changes over 0.1 eV. Whether the flat cluster of six is the lower gave the observed wetting in 50 of 59 pairs, and wrongly said 'wets' in 9 and 'does not wet' in 0, while guessing that metals alone are wetted gets 50. No nitride, silica or passivated face was among these. The search can miss a form's lowest cluster, and the slab, its mesh or a sheet's cell can be too small. A search of twice the effort from another seed, on 25 random pairs whose surface mostly stays intact, ended over 0.1 eV lower for 8 of 129 structures and as much higher for 1 (by at most 1.2 eV, or 11% of that one's binding against free atoms). It found 6 forms that the first hadn't, and missed 3. With a denser mesh (and a metal one layer thicker) or a wider sheet, the binding per atom of 12 clusters of four against free atoms moved by at most 0.09 eV (2%). Heaped less flat moved by at most 0.11 eV (10% of its mean size), but for one case whose new search missed the lowest heap, by 2.0 eV."], "members": [{"member": "Ag", "r²SCAN+rVV10": 0.89, "PBEsol": 1.05, "rev-vdW-DF2": 0.9}, {"member": "Al", "r²SCAN+rVV10": 0.12, "PBEsol": 0.03, "rev-vdW-DF2": 0.05}, {"member": "Au", "r²SCAN+rVV10": 1.22, "PBEsol": 1.33, "rev-vdW-DF2": 1.2}, {"member": "Bi", "r²SCAN+rVV10": 1.12, "PBEsol": 1.54, "rev-vdW-DF2": 1.46}, {"member": "Co", "r²SCAN+rVV10": 0.93, "PBEsol": 0.65, "rev-vdW-DF2": 0.89}, {"member": "Cu", "PBEsol": 1.13, "rev-vdW-DF2": 1.11}, {"member": "Fe", "r²SCAN+rVV10": 0.77, "PBEsol": 0.6, "rev-vdW-DF2": 0.86}, {"member": "In", "r²SCAN+rVV10": 0.21, "PBEsol": 0.1, "rev-vdW-DF2": 0.15}, {"member": "Ir", "note": "In PBEsol its lone adatom is another, from a wider search.", "PBEsol": 1.69, "rev-vdW-DF2": 1.65}, {"member": "Mg", "r²SCAN+rVV10": 0.05, "PBEsol": 0.08, "rev-vdW-DF2": 0.03}, {"member": "Mn", "note": "Its own record lists doubts.", "r²SCAN+rVV10": 0.38, "PBEsol": 0.68, "rev-vdW-DF2": 0.64}, {"member": "Mo", "note": "In PBEsol and rev-vdW-DF2 its lone adatom is another, from a wider search. Its own record lists doubts.", "r²SCAN+rVV10": 1.28, "PBEsol": 1.82, "rev-vdW-DF2": 1.99}, {"member": "Nb", "note": "Its own record lists doubts.", "r²SCAN+rVV10": 1.23, "PBEsol": 1.49}, {"member": "Ni", "note": "Its own record lists doubts.", "r²SCAN+rVV10": 0.68, "PBEsol": 0.21, "rev-vdW-DF2": 0.44}, {"member": "Pd", "note": "Its own record lists doubts.", "r²SCAN+rVV10": 0.3, "PBEsol": 0.32, "rev-vdW-DF2": 0.28}, {"member": "Pt", "note": "Its own record lists doubts.", "r²SCAN+rVV10": 0.76, "PBEsol": 0.65, "rev-vdW-DF2": 0.66}, {"member": "Re", "note": "In PBEsol its lone adatom is another, from a wider search.", "r²SCAN+rVV10": 2.31, "PBEsol": 2.59, "rev-vdW-DF2": 2.7}, {"member": "Rh", "r²SCAN+rVV10": 0.7, "PBEsol": 0.57, "rev-vdW-DF2": 0.63}, {"member": "Ru", "r²SCAN+rVV10": 0.82, "PBEsol": 0.78, "rev-vdW-DF2": 0.89}, {"member": "Sb", "r²SCAN+rVV10": 1.41, "rev-vdW-DF2": 1.64}, {"member": "Sn", "note": "Its own record lists doubts.", "r²SCAN+rVV10": 1.01, "rev-vdW-DF2": 1.02}, {"member": "Ta", "note": "Its own record lists doubts.", "r²SCAN+rVV10": 1.47}, {"member": "Ti", "note": "Its own record lists doubts.", "r²SCAN+rVV10": 0.75}, {"member": "W", "note": "In PBEsol its lone adatom is another, from a wider search.", "r²SCAN+rVV10": 1.88, "PBEsol": 2.32, "rev-vdW-DF2": 2.5}, {"member": "Zn", "r²SCAN+rVV10": 0.05, "PBEsol": 0.06, "rev-vdW-DF2": 0.01}]}, {"quantity": "energy per atom over the bulk metal, in eV", "methods_and_checks": ["Slab DFT in our DFT code, on the lowest flat and heaped clusters that a search with learned potentials and DFT found. Each semilocal method relaxed those, and any hybrid's or VASP's values are single points. A positive binding is a gain. One that breaks or much stretches a bond of the slab counts as reacted, and is used only where no other was found, or where most clusters react. A cluster is heaped if an atom sits on top of others, or stands over 1.2 Å above one and clearly further from the slab, so an upright one counts. Any other is called flat, and can be tilted, puckered or even three-dimensional. Either may be a saddle. This method missed our own marks against measurements. In r²SCAN+rVV10, dimers' binding on metals had a median error of 47% (0.09 eV; always guessing the measured median gives 34%), too strong in 6 of 14, with the right sign in 10 of 11 changes over 0.1 eV. Lone atoms' binding, nearly all on metals, had a median error of 26% (0.53 eV; always guessing the measured median gives 15%), too strong in 21 of 26, with the right sign in 48 of 62 changes over 0.1 eV. Whether the flat cluster of six is the lower gave the observed wetting in 50 of 59 pairs, and wrongly said 'wets' in 9 and 'does not wet' in 0, while guessing that metals alone are wetted gets 50. No nitride, silica or passivated face was among these. The search can miss a form's lowest cluster, and the slab, its mesh or a sheet's cell can be too small. A search of twice the effort from another seed, on 25 random pairs whose surface mostly stays intact, ended over 0.1 eV lower for 8 of 129 structures and as much higher for 1 (by at most 1.2 eV, or 11% of that one's binding against free atoms). It found 6 forms that the first hadn't, and missed 3. With a denser mesh (and a metal one layer thicker) or a wider sheet, the binding per atom of 12 clusters of four against free atoms moved by at most 0.09 eV (2%). Heaped less flat moved by at most 0.11 eV (10% of its mean size), but for one case whose new search missed the lowest heap, by 2.0 eV."], "members": [{"member": "Ag", "r²SCAN+rVV10": 2.01, "PBEsol": 1.93, "rev-vdW-DF2": 1.68}, {"member": "Al", "r²SCAN+rVV10": 2.61, "PBEsol": 2.51, "rev-vdW-DF2": 2.19}, {"member": "Au", "r²SCAN+rVV10": 2.1, "PBEsol": 1.99, "rev-vdW-DF2": 1.78}, {"member": "Co", "r²SCAN+rVV10": 3.15, "PBEsol": 3.41, "rev-vdW-DF2": 3.13}, {"member": "Cu", "r²SCAN+rVV10": 2.48, "PBEsol": 2.39, "rev-vdW-DF2": 2.09}, {"member": "Fe", "r²SCAN+rVV10": 3.46, "PBEsol": 3.6, "rev-vdW-DF2": 3.31}, {"member": "Ir", "note": "In PBEsol its lone adatom is another, from a wider search.", "r²SCAN+rVV10": 4.81, "PBEsol": 4.8, "rev-vdW-DF2": 4.54}, {"member": "Mg", "r²SCAN+rVV10": 1.63, "PBEsol": 1.57, "rev-vdW-DF2": 1.19}, {"member": "Mo", "note": "In PBEsol and rev-vdW-DF2 its lone adatom is another, from a wider search. Its own record lists doubts.", "r²SCAN+rVV10": 4.42, "PBEsol": 4.5, "rev-vdW-DF2": 4.29}, {"member": "Nb", "note": "Its own record lists doubts.", "r²SCAN+rVV10": 4.22, "PBEsol": 4.22, "rev-vdW-DF2": 4.08}, {"member": "Ni", "note": "Its own record lists doubts.", "r²SCAN+rVV10": 2.98, "PBEsol": 3.16, "rev-vdW-DF2": 2.88}, {"member": "Pd", "note": "Its own record lists doubts.", "r²SCAN+rVV10": 2.62, "PBEsol": 2.58, "rev-vdW-DF2": 2.43}, {"member": "Pt", "note": "Its own record lists doubts.", "r²SCAN+rVV10": 3.61, "PBEsol": 3.65, "rev-vdW-DF2": 3.38}, {"member": "Re", "note": "In PBEsol its lone adatom is another, from a wider search.", "r²SCAN+rVV10": 5.44, "PBEsol": 5.43, "rev-vdW-DF2": 5.18}, {"member": "Rh", "r²SCAN+rVV10": 3.69, "PBEsol": 3.77, "rev-vdW-DF2": 3.59}, {"member": "Ru", "r²SCAN+rVV10": 4.45, "PBEsol": 4.66, "rev-vdW-DF2": 4.44}, {"member": "Ta", "note": "Its own record lists doubts.", "r²SCAN+rVV10": 5.08, "PBEsol": 4.9, "rev-vdW-DF2": 4.84}, {"member": "Ti", "note": "Its own record lists doubts.", "r²SCAN+rVV10": 2.65, "PBEsol": 2.68, "rev-vdW-DF2": 2.65}, {"member": "W", "note": "In PBEsol its lone adatom is another, from a wider search.", "r²SCAN+rVV10": 5.88, "PBEsol": 5.8, "rev-vdW-DF2": 5.53}, {"member": "Zn", "r²SCAN+rVV10": 1.49, "PBEsol": 1.47, "rev-vdW-DF2": 0.96}], "agreement": {"margin": 0.04, "all methods": {"on_each_member's_sign": {"agree": 20, "disagree": 0}, "on_each_pair's_order": {"agree": 186, "disagree": 0, "too_close_to_tell": 4}}, "PBEsol against r²SCAN+rVV10": {"on_each_member's_sign": {"agree": 20, "disagree": 0}, "on_each_pair's_order": {"agree": 186, "disagree": 0, "too_close_to_tell": 4}, "mean_difference": 0.012, "mean_absolute_difference_as_percent_of_the_mean_size": 2.6, "mean_absolute_difference_in_changes_between_members_as_percent_of_their_mean_size": 8.8}, "rev-vdW-DF2 against r²SCAN+rVV10": {"on_each_member's_sign": {"agree": 20, "disagree": 0}, "on_each_pair's_order": {"agree": 186, "disagree": 0, "too_close_to_tell": 4}, "mean_difference": -0.231, "mean_absolute_difference_as_percent_of_the_mean_size": 6.7, "mean_absolute_difference_in_changes_between_members_as_percent_of_their_mean_size": 11.8}}}]}